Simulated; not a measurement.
{"formula": "TaIrSe4", "space_group": "Pmn2_1", "property": "effective masses", "method": {"name": "r²SCAN+rVV10 without spin–orbit coupling or phonons, as the bare bands' conductivity masses, averaged over each edge's carriers at 300 K", "program": "The DFT code and BoltzTraP2 26.3.1"}, "notes": ["The layers lie in the ab plane.", "A carrier's mass is the harmonic mean over directions.", "The distance to the next band is the least at one k-point, among the states within 0.1 eV of the edge.", "Spin–orbit coupling on its heavy atoms can change the masses markedly.", "Coordinates of k are in the reciprocal axes of the conventional cell."], "caution": "Some of these results are doubtful; see the notes after them.", "structure": {"cell": {"a": 3.6, "b": 11.702, "c": 12.495}, "sites": [["Ir", "2a", 0, 0.0337, 0], ["Ir", "2a", 0, 0.2483, 0.4945], ["Ta", "2a", 0, 0.5509, 1.0028], ["Ta", "2a", 0, 0.7644, 0.4941], ["Se", "2a", 0, 0.062, 0.3943], ["Se", "2a", 0, 0.1839, 0.856], ["Se", "2a", 0, 0.3467, 0.1079], ["Se", "2a", 0, 0.3966, 0.6408], ["Se", "2a", 0, 0.5605, 0.3904], ["Se", "2a", 0, 0.6961, 0.8612], ["Se", "2a", 0, 0.8476, 0.0996], ["Se", "2a", 0, 0.9121, 0.6337]], "relaxed_in": "r²SCAN+rVV10", "starting_structure": "a guess, made by putting other elements into another crystal's structure, and relaxing or resizing it with learned potentials"}, "values": {"electron_mass_mₑ": 0.97, "electron_masses_by_direction_mₑ": {"along a": 0.35, "along b": 5.3, "along c": 17}, "electron_mass_within_layers_mₑ": 0.66, "electron_density_of_states_mass_mₑ": 2.3, "effective_density_of_conduction_states_at_300_K_per_cm3": 8.7e+19, "conduction_bottom_at": "Γ", "distance_to_the_next_conduction_band_eV": 0.0, "hole_mass_mₑ": 2.3, "hole_masses_by_direction_mₑ": {"along a": 1.2, "along c": 2.6, "along b": 7.0}, "hole_mass_within_layers_mₑ": 2.1, "hole_density_of_states_mass_mₑ": 3.0, "effective_density_of_valence_states_at_300_K_per_cm3": 1.3e+20, "valence_top_at": "near k = (0.06, 0.5, 0)", "distance_to_the_next_valence_band_eV": 0.0}, "ground_state": {"method": "r²SCAN+rVV10", "program": "dft", "energy_above_hull_meV_per_atom": 0, "magnetic_order": "none"}, "notes_on_the_results": {"notes": ["The gap of these bands, 0.33 eV, is well under HSE06's with spin–orbit coupling, 0.60, so their edges may be other states than the real ones, or have other shapes.", "The remaining notes are on the crystal's structure and ground state.", "The ground state's band edges weren't searched for again with spin–orbit coupling, so its gap with that may be too wide.", "In r²SCAN+rVV10, a gap as narrow as this crystal's is often half the real one, or less."], "on_the_method": {"known_error": "These bands' gap is far from HSE06's, which our tests don't cover, and a light band's mass can then be off by a factor of two or more."}}, "run_times": {"this_property": ["r²SCAN+rVV10 single point with band energies, 7 runs (24 atoms, 60 k-points): from 17 s (bands at 1 k-point) to 4.0 min (bands at 320 k-points) on 16 vCPUs, summing to 14 min.", "BoltzTraP2, band interpolation and Boltzmann transport (24 atoms, 9 bands, 580 irreducible k-points): 12 s on 4 vCPUs (AMD EPYC).", "Together these used 3.7 vCPU-hours."]}}